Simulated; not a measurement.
{"reaction": "Ir(hfac)(CO)2 + Zn(C2H5)2 → Ir(C2H5)(CO)2 + Zn(C2H5)(hfac)", "what": "Exchange of ligands in the gas: hfac on Ir changes places with C2H5 on the Zn of Zn(C2H5)2.", "abbreviations": {"hfac": "hexafluoroacetylacetonate, C5HO2F6"}, "about": "One reaction of two uncharged molecules in the gas. The first is a precursor for atomic layer or chemical vapour deposition, a fragment of one or the product of its earlier exchanges, and the other a co-reactant, etchant, by-product or radical that it may meet. Such reactions run where doses overlap, and are only analogues of those on a surface. The reaction was listed by rule, so the same pair may react faster in another way, and its molecules may never have been made. Each is taken as a monomer, though some, such as BH3 and many of Al's, dimerise. Formulas show which atoms are joined, and no multiple bonds.", "method": {"program": "PySCF 2.15.1, in Gaussian basis sets with density fitting. Elements beyond Kr have scalar-relativistic core potentials, and lighter ones no relativity.", "search": "The learned potential OrbMol-v2 searched each molecule's shapes, conformers and spins. It sought the path from random guesses with the bonds half made, and by drawing the free molecules together, and followed each saddle down on both sides. Isomers of one complex are taken to interconvert freely.", "structures": "The lowest few forms of each molecule and the lowest path's saddles were relaxed in ωB97X-D3(BJ), in def2-TZVP with def2-SVP on C and H. So were that path's intermediates, and the reactants' complex and the deepest one where the potential binds them by over 34 kJ/mol, in one whole spin. That functional also gave the harmonic vibrations (by finite differences), the dipoles, the Mayer bond orders and the Hirshfeld charges, whose free atoms are spherical, spin-restricted Hartree–Fock ones.", "energies": "Single points on those structures in def2-TZVPD, with no counterpoise correction. ωB97M-V is the main method, and each molecule has the spin that is lowest in it. Open shells are unrestricted, and so is a singlet saddle, pair's complex or molecule with a partly filled d shell, where ωB97X-D3(BJ) finds that lower. Those states were tested for stability only in that functional, from which the others start. The d⁰ molecules of Cr, Ru and Os were tested too, unless a doubt says otherwise, but are taken as open shells only where all four functionals prefer that by 8 kJ/mol or more, since exact exchange favours it. Other singlet molecules are restricted and untested. r²SCAN has no exact exchange, and usually puts barriers too low. Spin–orbit coupling is left out, but for the levels of free O, OH and halogen atoms, which are from separate first-order PBE0 runs in our DFT code.", "thermal_terms": "Ideal gases at 1 bar, of rigid rotors with unscaled harmonic vibrations, each in one conformer. The entropy of modes under about 100 cm⁻¹ is damped by Grimme's formula. All the methods share these terms."}, "known_errors": ["Against measurements on small molecules, ωB97M-V missed three of our five marks. Its reaction enthalpies are off by 7 kJ/mol on average (8%) in 27 cases with no transition metal, which passed, and by 20 (24%) in 14 with one, which missed. Its 16 rates of abstraction are off threefold on average, which passed. Its 12 other rates are off twentyfold, and their changes between like cases by 106%, which missed. The worst are its only two of transition metals: Ti(NMe2)4 with NH3 is ten million times too slow, for no known reason, and Fe(CO)4 with H2, which changes spin, 20,000 times too fast. Its 20 activation energies are off by 7 kJ/mol (42%), which missed. In that order CCSD(T), which lacks that Ti case, is off by 6%, 16%, elevenfold, eightfold and 21%. Four more cases have no calculated rate. Nearly all the rates are of silanes and germanes, and none is of Mo, W, Ru, Rh or Ir, nor of an exchange between centres, a silylation, an addition to an oxo or a transfer of O.", "In 47 random cases with a rate, most of them small, a separate search from other random starts gave one over ten times higher in 1 (2%), by 300,000 times, and over ten times lower in 2.", "DFT refines only the potential's lowest saddle for a stage, unless that fails. "], "molecules": {"Ir(hfac)(CO)2": {"spin": "singlet", "reacting_bonds": ["Ir–O 2.05 Å, order 0.44; summed over that group's 2 donor atoms, 0.88"], "charges_e": ["Ir +0.10"], "dipole_D": 0.32, "symmetry_number": 2}, "Zn(C2H5)2": {"spin": "singlet", "reacting_bonds": ["Zn–C 1.96 Å, order 0.97"], "charges_e": ["Zn +0.48"], "dipole_D": 0.13, "symmetry_number": 2}, "Ir(C2H5)(CO)2": {"spin": "singlet", "reacting_bonds": ["Ir–C 2.08 Å, order 0.79"], "charges_e": ["Ir -0.02"], "dipole_D": 3.21, "symmetry_number": 1}, "Zn(C2H5)(hfac)": {"spin": "singlet", "reacting_bonds": ["Zn–O 1.98 Å, order 0.47; summed over that group's 2 donor atoms, 0.92"], "charges_e": ["Zn +0.54"], "dipole_D": 0.28, "symmetry_number": 1}}, "reaction_enthalpy_at_298_K_kJ_mol": {"ωB97M-V": 10.6, "PW6B95-D3(BJ)": 8.1, "PBE0-D3(BJ)": 9.0, "r²SCAN-D4": 12.8, "range": "4.7 kJ/mol, 46% of their mean size", "signs": "agree"}, "of_which_zero_point_kJ_mol": -3.5, "reaction_entropy_at_298_K_J_mol_K": 5.1, "ωB97M-V_reaction_free_energy_at_1_bar_kJ_mol": {"100 °C": 8.6, "200 °C": 8.0, "300 °C": 7.3, "400 °C": 6.5}, "paths": [{"whole_spin": "singlet", "tries": 344, "path": "The lowest found, which DFT didn't confirm whole, so it has no rate. A lower one may exist.", "stages": [{"saddle_between": "the reactants' complex and an intermediate that of the reacting bonds has only the old Ir–O and the new Ir–C, by descents in DFT", "imaginary_mode_cm-1": "131i", "enthalpy_over_the_free_reactants_at_298_K_kJ_mol": {"ωB97M-V": 19.3, "PW6B95-D3(BJ)": 23.4, "PBE0-D3(BJ)": 18.3, "r²SCAN-D4": 11.2, "range": "12.2 kJ/mol, 68% of their mean size", "signs": "agree"}, "of_which_zero_point_kJ_mol": 0.7, "entropy_at_298_K_J_mol_K": -188.9, "parting": ["Ir–O 2.07 Å, order 0.41; summed over that group's 2 donor atoms, 0.67", "Zn–C 2.04 Å, order 0.81"], "forming": ["Ir–C 2.69 Å, order 0.15", "Zn–O 2.93 Å, order 0.00"], "other_bonds_between_the_two": ["Ir–Zn 2.56 Å, order 0.25"], "charge_on_the_first_reactants_atoms_e": -0.02, "structure_Å": "Ir 0.00 0.00 0.00; C 0.38 -0.06 -1.80; O 0.62 -0.10 -2.92; C -0.39 1.81 -0.14; O -0.63 2.92 -0.20; O 0.52 -1.99 0.20; C 0.01 -2.84 0.99; C -1.07 -2.71 1.85; H -1.38 -3.57 2.43; C -1.82 -1.51 1.98; O -1.61 -0.41 1.44; C -3.06 -1.51 2.90; F -4.16 -1.20 2.20; F -2.90 -0.60 3.87; F -3.27 -2.70 3.49; C 0.74 -4.20 0.91; F 0.25 -5.10 1.77; F 2.04 -4.02 1.20; F 0.65 -4.70 -0.33; Zn 2.45 0.15 0.72; C 1.24 0.46 2.34; H 1.75 -0.31 2.96; H 0.18 0.28 2.53; C 1.60 1.87 2.82; H 2.68 2.09 2.73; H 1.08 2.65 2.23; H 1.33 2.04 3.87; C 4.15 -0.10 -0.20; H 4.86 -0.59 0.49; H 4.59 0.88 -0.44; C 4.01 -0.94 -1.49; H 3.56 -1.93 -1.29; H 4.99 -1.12 -1.97; H 3.37 -0.44 -2.23"}], "lowest_complexes_found": [{"what": "the products' complex", "enthalpy_over_the_free_reactants_at_298_K_kJ_mol": {"ωB97M-V": -56.1, "PW6B95-D3(BJ)": -57.3, "PBE0-D3(BJ)": -58.4, "r²SCAN-D4": -66.1, "range": "10.0 kJ/mol, 17% of their mean size", "signs": "agree"}, "entropy_at_298_K_J_mol_K": -185.8, "parting": ["Ir–O 2.07 Å, order 0.37", "Zn–C 3.16 Å, order 0.04"], "forming": ["Ir–C 2.11 Å, order 0.87", "Zn–O 2.04 Å, order 0.36"], "other_bonds_between_the_two": ["Ir–Zn 2.47 Å, order 0.56"], "charge_on_the_first_reactants_atoms_e": -0.09}]}], "doubts": ["Some of these results are doubtful; see the notes after them."], "notes_on_the_results": {"doubts": ["In DFT the singlet path stops at an intermediate, and the rest of the way wasn't followed, so a higher saddle may have been missed."]}, "run_times": ["search over shapes, conformers and spins, with the learned potential OrbMol-v2, 4 runs (12 to 22 atoms): 30 to 84 s each on 4 vCPUs (AMD EPYC, Intel Xeon).", "ωB97X-D3(BJ) relaxations and vibrations, and single points in four functionals, in PySCF (19 atoms): 2,594 s on 32 vCPUs (AMD EPYC).", "ωB97X-D3(BJ) relaxations and vibrations, and single points in four functionals, in PySCF, 2 runs (12 to 15 atoms): 303 to 360 s each on 8 vCPUs (AMD EPYC).", "ωB97X-D3(BJ) relaxations and vibrations, and single points in four functionals, in PySCF (22 atoms): 3,189 s on 16 vCPUs (AMD EPYC).", "search for a reaction's path, with the learned potential OrbMol-v2, 3 runs (34 atoms): 1,765 to 3,134 s each on 16 vCPUs (AMD EPYC, Intel Xeon).", "ωB97X-D3(BJ) saddle search and vibrations, and single points in four functionals, in PySCF (34 atoms): 26,301 s on 32 vCPUs (AMD EPYC).", "ωB97X-D3(BJ) relaxation of a complex, its vibrations, and single points in four functionals, in PySCF (34 atoms): 26,161 s on 32 vCPUs (AMD EPYC)."]}